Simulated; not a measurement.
{"material": "amorphous Sb₁₆Ge₈Si₅Se₇₁", "family": "chalcogenide glasses", "design": {"Ge": 8, "As": 0, "Sb": 16, "Si": 5, "Ga": 0, "chalcogens": {"Se": 100}}, "nominal_atomic_percent": {"Sb": 16, "Ge": 8, "Si": 5, "Se": 71.0}, "method": "One small cell of this glass. Two learned potentials were used, both NEPs fitted to r²SCAN-D3. The second is the first, fitted further with 1,739 structures of Sb with S, Se or Te. The second quenched this cell from the melt, at the density of its own larger glasses. The first's quench, which is also among the runs, only gave the glass's own record its density. r²SCAN-D3 in the DFT code relaxed the atoms without spin, with the volume held, and HSE06 was run on the result. A gap lies between a cell's highest filled and lowest empty levels at Γ. The gap without tail states leaves about four orbitals per hundred atoms out of each band. The formation energy is from the elements' crystals, with no correction. The quench is many orders of magnitude faster than any real melt's, and the glass has no hydrogen or pores, so a deposited film may be denser or lighter. This composition may crystallise or unmix when it is really melted. The potentials' structures are approximate, which can leave the gaps a little too narrow, and the second's haven't been compared with measurements.", "check_against_measurements": "None of these values has been checked against measurements.", "atoms_in_the_cell": {"Ge": 6, "Sb": 12, "Se": 55, "Si": 4}, "shows_crystalline_order": false, "formation_energy_ev_per_atom": -0.176, "r2scan_gap_ev": null, "r2scan_gap_without_tail_states_ev": 1.765, "hse06_gap_ev": null, "hse06_gap_without_tail_states_ev": 2.29, "relaxation": {"converged": true, "largest_force_left_ev_per_angstrom": 0.058}, "structure_from_the_learned_potential": {"cubic_cell_side_angstrom": 13.472, "positions_angstrom": {"Ge": [[5.966, 4.694, 8.145], [6.899, 10.094, 6.27], [4.256, 12.499, 0.276], [8.064, 7.845, 12.6], [5.124, 12.767, 7.692], [3.369, 6.334, 8.612]], "Sb": [[8.715, 7.625, 5.081], [12.738, 1.496, 3.999], [5.461, 3.187, 2.588], [13.317, 5.429, 5.621], [4.305, 5.453, 12.031], [2.179, 9.544, 3.874], [0.414, 9.005, 11.892], [10.413, 5.599, 12.953], [12.763, 3.335, 11.096], [2.3, 1.551, 6.302], [12.467, 10.497, 8.459], [7.422, 13.421, 2.37]], "Se": [[2.602, 7.331, 5.229], [8.216, 8.666, 7.569], [5.303, 12.573, 3.642], [10.23, 2.61, 11.086], [12.129, 0.25, 6.199], [13.039, 3.24, 0.259], [1.702, 13.253, 8.072], [3.788, 4.458, 7.212], [7.755, 4.502, 6.553], [11.69, 13.355, 2.237], [11.082, 8.912, 10.014], [5.518, 5.601, 3.577], [6.501, 3.005, 9.739], [10.242, 8.17, 13.462], [6.371, 7.928, 0.81], [3.048, 4.222, 0.536], [0.926, 8.317, 1.954], [4.741, 10.952, 2.017], [12.417, 10.942, 12.919], [6.016, 0.622, 0.22], [6.634, 8.909, 4.225], [4.488, 3.11, 10.921], [7.53, 9.534, 11.009], [2.146, 6.012, 10.621], [10.316, 1.47, 1.17], [10.079, 9.698, 4.306], [0.026, 10.493, 4.975], [8.115, 12.148, 6.193], [2.418, 1.324, 2.229], [13.144, 3.791, 7.709], [11.392, 12.494, 9.73], [8.759, 11.245, 12.048], [7.401, 12.813, 8.349], [1.207, 10.32, 9.822], [2.707, 9.425, 13.183], [12.585, 7.24, 3.077], [10.209, 1.43, 6.951], [1.565, 0.007, 4.048], [3.613, 13.281, 9.468], [6.827, 4.138, 0.575], [11.083, 4.349, 4.762], [2.214, 8.047, 7.432], [9.492, 4.731, 8.147], [7.549, 2.155, 3.73], [5.653, 6.847, 9.172], [8.298, 5.813, 11.419], [4.857, 1.08, 6.138], [4.027, 10.95, 11.934], [4.676, 10.541, 7.015], [12.123, 5.808, 11.002], [9.106, 6.045, 2.645], [2.059, 13.425, 0.38], [0.91, 5.146, 0.555], [12.003, 7.45, 6.673], [10.354, 0.671, 12.425]], "Si": [[6.998, 6.012, 1.906], [10.887, 10.842, 11.224], [12.056, 8.73, 4.777], [11.03, 3.547, 6.893]]}}, "structure_relaxed_by_dft": {"cubic_cell_side_angstrom": 13.472, "positions_angstrom": {"Ge": [[6.102, 4.523, 8.359], [7.008, 10.417, 6.417], [3.902, 12.483, 0.235], [8.172, 7.952, 12.769], [5.157, 13.132, 7.686], [3.352, 6.121, 8.706]], "Sb": [[8.83, 8.052, 4.972], [12.304, 1.897, 3.925], [5.327, 3.246, 2.89], [13.186, 5.409, 4.916], [4.283, 5.539, 12.159], [2.644, 9.002, 4.111], [0.595, 8.818, 11.605], [10.298, 5.439, 12.97], [12.676, 3.105, 10.916], [2.201, 1.567, 5.903], [12.278, 10.204, 8.323], [6.878, 13.088, 2.479]], "Se": [[2.324, 6.571, 5.224], [8.377, 8.778, 7.443], [4.635, 12.422, 3.642], [10.286, 2.025, 11.31], [12.393, 0.475, 6.103], [13.05, 3.103, 0.079], [1.685, 0.032, 7.939], [3.925, 4.197, 7.4], [7.854, 4.539, 6.777], [10.583, 0.194, 2.981], [11.112, 8.814, 10.204], [5.961, 5.594, 3.869], [6.495, 2.955, 10.129], [10.451, 8.054, 13.373], [6.619, 7.9, 1.112], [2.924, 4.62, 0.765], [1.432, 8.483, 1.892], [4.38, 10.803, 1.85], [12.929, 10.872, 12.794], [5.657, 0.597, 0.348], [6.788, 9.532, 4.236], [4.384, 3.159, 11.093], [7.645, 9.832, 11.415], [2.047, 5.831, 10.654], [9.586, 1.36, 1.23], [10.411, 10.066, 4.234], [0.585, 10.26, 5.102], [8.145, 12.512, 6.23], [2.086, 1.51, 2.242], [13.365, 4.245, 7.319], [11.54, 12.308, 9.64], [9.172, 11.314, 12.419], [7.425, 0.041, 8.236], [1.224, 9.898, 9.325], [3.15, 9.244, 12.336], [12.862, 7.598, 2.67], [10.858, 1.432, 7.646], [1.334, 13.444, 3.942], [3.581, 0.471, 9.249], [6.307, 4.117, 0.631], [10.623, 3.825, 4.888], [2.072, 7.672, 7.368], [9.707, 4.781, 8.416], [7.458, 1.918, 3.564], [5.601, 6.707, 9.267], [8.058, 5.85, 11.677], [4.765, 1.033, 5.755], [3.615, 11.425, 11.591], [4.875, 10.79, 7.404], [11.864, 5.469, 10.568], [9.334, 5.487, 2.242], [1.809, 0.16, 0.376], [0.645, 5.144, 0.497], [11.915, 7.32, 6.124], [11.065, 0.543, 12.961]], "Si": [[7.179, 5.831, 1.937], [11.171, 10.812, 11.329], [12.316, 8.909, 4.514], [11.194, 3.599, 7.104]]}}, "notes_on_the_results": {"why_null": "Values of r2scan_gap_ev and hse06_gap_ev that aren't known to be sound are left out."}, "run_times": ["the first learned potential's quench at 0.5 K/ps in LAMMPS, 4 melts to a run, 4 runs (400 atoms): 5,887 to 6,100 s each on 4 vCPUs (AMD EPYC).", "the second learned potential's quench at 0.5 K/ps in LAMMPS, 16 melts to a run: 5,983 s on 16 vCPUs (AMD EPYC).", "the second learned potential's quench of small cells in LAMMPS, 6 cells to a run: 122 s on 8 vCPUs (AMD EPYC).", "r²SCAN-D3 relaxation of the atoms in the DFT code, 6 cells to a run: 990 s on 16 vCPUs (Intel Xeon).", "HSE06 single point, 6 cells to a run: 171 s on 16 vCPUs (AMD EPYC).", "r²SCAN-D3 single point, 6 cells to a run: 71 s on 16 vCPUs (AMD EPYC)."]}